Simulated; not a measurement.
{"film": "amorphous Ga–Zn oxide (Ga:Zn = 1:2)", "defect": "an oxygen vacancy", "series": "Oxygen vacancies in amorphous Ga–Zn oxide (Ga:Zn = 1:2), from site to site", "method": "Plane-wave PAW DFT in our DFT code, at the one k-point (¼, ¼, ¼) and at the film's own fixed lattice. r²SCAN found the structures, with the middle of a smooth cutoff at 330 eV in the searches and then at 540 eV. HSE06, DD-PBE0 and HISS are single points at those structures, at 510 eV. DD-PBE0 has 1/ε∞ = 0.302 of exact exchange, by the film's calculated ε∞, and HISS is a double range-separated hybrid. An even number of electrons was relaxed without spin, and then tested for a lower magnetic state in r²SCAN, but in the hybrids only at saddles with a narrow gap. \"HSE06, relaxed\" is no single point, but has each structure converged again in HSE06. At each charge DFT relaxed starting structures about the site, and for a full shell that stayed there a learned potential proposed more. The lowest form at the site was taken, which needn't be the lowest in the cell. Where hops were searched, it then settled, step by step, into any lower minimum that it reaches with its electrons kept, either over less than 0.2 eV or, if that minimum is no hop away, by a way no higher than its lowest hop. Values are for the settled form unless they say otherwise. A vacancy lies at that O site of the perfect film which is left over when all O are matched to those by the least movement, so it can move while trapped electrons stay on some of the same metals. An ionised one often settles at another site, and its main level then includes that move. Annealing, which wasn't done, would let an ionised one find lower sites and the glass close up further about it, and so raise its levels. A hop moves an O or H by over 1.5 Å to another site, or changes what an H is bonded to. It keeps any trapped electrons at every minimum and saddle on its way, and in r²SCAN has a barrier back of at least 0.15 eV. Its barrier is r²SCAN's highest saddle over the start, with no zero-point energy or correction for images. Where it has several, those within 0.1 eV of that one were tested too, and some lower ones, as where its prefactor is large. Its rate adds the waiting time over any of them that lengthens the wait by a quarter or more in some method. An untested one may still be the slowest. A rate is along that one way, and counts no time in any minimum but the start. A hop's end may fall further. A single hop may be undone, so these aren't the activation energies of diffusion. Climbing-image nudged elastic bands (NEBs) ran towards the likeliest neighbouring minima. A saddle was sought at each hump, and any that converged was relaxed down both sides, until saddles, or NEBs with no hump, joined the two ends, or a few rounds had run. The lowest hops found are given, with each sort of end in turn. Rates are from harmonic transition-state theory with quantum modes and no thermal expansion, times Skodje and Truhlar's tunnelling factor for a parabolic barrier. A prefactor is one saddle's rate divided by exp(−barrier/kT), so it includes the zero-point energy, which the barrier leaves out. Every method's rate has r²SCAN's prefactor, in which any other mode within 15 cm⁻¹ of zero counts as 15. The modes are the whole cell's, at the lower cutoff. Structures and charges are r²SCAN's. In, Ga and Zn count as bonded to O within 2.65, 2.35 and 2.5 Å, and to H within 2.45, 2.2 and 2.25. A bond to O is broken or made if it passes that by 0.15 Å on both sides. Coordinates are in Å from the O, the vacant site, the H or the middle of two H.", "film's_making": "The film is modelled by 7 cubic, periodic and stoichiometric cells of 156 atoms, with no surface and no hydrogen of their own. A learned potential cooled each from a melt, at 30 K/ps from 1,900 to 700 K, at no pressure. Most compositions were cooled more slowly, but those like this one then tend to crystallise. 1 more of this film's cells was dropped for beginning to crystallise. r²SCAN relaxed the cells to zero pressure, though a cube keeps a shear stress of about 1 GPa, and aged them: it put a vacancy (neutral, and +2) or a proton at each O, or a hydride beside each metal atom, relaxed, undid that and relaxed again, and kept any form that was over 0.04 eV lower with no O–O or metal–metal bond. A wider search can still find lower ones. A sputtered or ALD film isn't made so, and its structure may differ.", "known_errors": "At 34 sites r²SCAN's search was repeated with twice the effort and another seed. Of their 50 lowest barriers, 37 stayed within 0.05 eV. The rest moved by a median of 24%, and three several-fold, mostly as the defect began in another form. At the full cutoff and with opposite finite differences, 12 hops' r²SCAN prefactors moved by 0.08 of a decade (root mean square; 20%), but the harmonic approximation itself wasn't tested. Converged again in cells eight times as large, in r²SCAN at the lower cutoff, 61 barriers moved by 0.10 eV (root mean square; 12% of their mean), and most where the defect rearranges the film widely. Nine more had saddles whose filled level lay over r²SCAN's conduction edge or within 0.3 eV of it, and at least four of those ionised. Even with their electrons kept at the defect, the nine fell by 25% on average (17% in HSE06 at those structures), and two by over 75%. At the same structures, 31 r²SCAN barriers differed in VASP by 0.05 eV (root mean square; 6%). Against the RPA at the same structures, 36 barriers of defects with H were on average 12% lower in r²SCAN, and 7 to 8% in HSE06 and DD-PBE0, while HISS's scattered by 12%. For 24 of bare vacancies, the root mean square difference was 5% in HSE06 and DD-PBE0, 10% in r²SCAN and 14% in HISS. ", "lab_check": "We found no measured barrier or rate that is known to be this defect's, so these values are unchecked. Models of films' anneals and transistors' drift that were built on like calculations have missed their tests against measurements.", "cell": {"atoms": "Ga24 Zn48 O84", "side_Å": 12.67, "film's_density_g/cm³": 5.14}, "site": "cell 5, site 113 (GaZn2), an O that was chosen at random, apart from its cell's others", "charges": [{"charge": "+2", "start": {"vacant_O_site_in_the_perfect_film,_which_isn't_the_chosen_one": {"its_metals_(and_how_many_O_each_has)": "Ga at 1.80 Å (4 O), Zn at 1.91 Å (4 O), Zn at 1.92 Å (4 O)", "Bader_charge_e": -1.32, "electron's_potential_energy_over_the_mean_at_O_eV": 0.7}}, "search": "18 relaxations at neighbouring places, 53 NEBs and 53 saddles, after pooling with another search in this cell", "hops": [{"hop": "the vacancy moves", "saddles_on_the_way": 1, "film's_change": {"furthest_move": "O by 2.03 Å", "move_over_0.5_Å": "4 O, 2 Zn and 1 Ga", "bonds_broken": "5 Zn–O", "bonds_made": "2 Zn–O"}, "saddle": {"its_unstable_mode_moves_most": "O", "moving_O's_metals": "Ga at 1.76 Å (4 O), Zn at 1.89 Å (4 O), Zn at 2.04 Å (4 O)", "atoms_within_3.5_Å_of_the_moving_O_xyz": "O 0.00 0.00 0.00; Ga -0.39 0.16 1.71; Zn 1.39 -0.51 -1.18; Zn -0.41 1.55 -1.26; O -2.24 0.90 -1.48; O 0.92 0.91 -2.55; O -2.10 0.96 1.75; O 3.05 -0.05 -0.25; O 1.04 -2.34 -1.71; O 1.04 0.66 2.86; O -0.49 -1.48 2.77; O -1.09 3.05 -0.29; Zn -0.46 -3.10 -0.95; Zn -2.77 2.03 -0.03", "imaginary_wavenumber_cm⁻¹": 42}, "end": {"metals_about_the_emptied_site": "GaZn3"}, "end_over_the_start_eV": {"r²SCAN": -0.43, "HSE06": -0.5, "DD-PBE0": -0.5, "HISS": -0.54, "HSE06, relaxed": -0.5}, "barrier_eV": {"r²SCAN": 0.27, "HSE06": 0.21, "DD-PBE0": 0.19, "HISS": 0.12, "HSE06, relaxed": 0.22}, "barrier's_range_across_methods": {"eV": 0.15, "percent_of_their_mean": 77}, "zero-point_change_eV": 0.02, "rates": {"100 °C": {"prefactor_THz": 1.2, "log10_of_the_rate_per_second": {"r²SCAN": 8.5, "HSE06": 9.2, "DD-PBE0": 9.5, "HISS": 10.5, "HSE06, relaxed": 9.2}, "range_in_decades": 2.1}, "250 °C": {"prefactor_THz": 1.5, "log10_of_the_rate_per_second": {"r²SCAN": 9.6, "HSE06": 10.1, "DD-PBE0": 10.3, "HISS": 11.1, "HSE06, relaxed": 10.1}, "range_in_decades": 1.5}, "400 °C": {"prefactor_THz": 1.6, "log10_of_the_rate_per_second": {"r²SCAN": 10.2, "HSE06": 10.6, "DD-PBE0": 10.8, "HSE06, relaxed": 10.6}, "range_in_decades": 0.6}}, "notes": ["No rate is given where the highest saddle counted, with its zero-point energy, is under 2kT, or where it would pass kT/h, as the theory then fails."]}, {"hop": "the vacancy moves", "saddles_on_the_way": 2, "at_the_highest": "a rearrangement on the way", "film's_change": {"furthest_move": "O by 1.70 Å", "move_over_0.5_Å": "3 O, 2 Ga and 2 Zn", "bonds_broken": "1 Ga–O and 4 Zn–O", "bonds_made": "1 Ga–O and 5 Zn–O"}, "saddle": {"its_unstable_mode_moves_most": "O", "moving_O's_metals": "Ga at 1.83 Å (4 O), Ga at 1.90 Å (4 O)", "atoms_within_3.5_Å_of_the_moving_O_xyz": "O 0.00 0.00 0.00; Ga -0.42 0.16 -1.78; Ga 0.88 0.37 1.65; Zn -1.66 -1.92 0.02; O -2.08 -0.74 -1.55; O 2.20 1.43 0.93; O -0.47 1.43 2.40; Zn -1.23 2.52 0.85; Zn 1.57 2.56 -0.70; O -2.03 -1.44 1.87; O 0.68 -0.72 -2.96; Zn 3.15 0.12 -0.31; Zn 1.57 -2.90 -0.05; O -0.36 -3.26 -0.63; O 1.53 -0.87 2.93; O -1.23 1.52 -2.82; O 2.87 -1.74 -0.73", "imaginary_wavenumber_cm⁻¹": 77}, "end": {"metals_about_the_emptied_site": "GaZn2"}, "end_over_the_start_eV": {"r²SCAN": 0.9, "HSE06": 0.98, "DD-PBE0": 1.03, "HISS": 1.11, "HSE06, relaxed": 0.98}, "barrier_eV": {"r²SCAN": 1.07, "HSE06": 1.14, "DD-PBE0": 1.18, "HISS": 1.23, "HSE06, relaxed": 1.15}, "barrier's_range_across_methods": {"eV": 0.16, "percent_of_their_mean": 14}, "zero-point_change_eV": -0.07, "other_saddles_that_slow_it": [{"over_r²SCAN's_highest_eV": {"r²SCAN": -0.01, "HSE06": 0.0, "DD-PBE0": 0.01, "HISS": 0.01}, "imaginary_wavenumber_cm⁻¹": 63, "zero-point_change_eV": -0.07, "prefactor_THz": {"100 °C": 400.0, "250 °C": 310.0, "400 °C": 280.0}}], "rates": {"100 °C": {"prefactor_THz": 200.0, "log10_of_the_rate_per_second": {"r²SCAN": -0.3, "HSE06": -1.3, "DD-PBE0": -1.9, "HISS": -2.5, "HSE06, relaxed": -1.4}, "range_in_decades": 2.2}, "250 °C": {"prefactor_THz": 160.0, "log10_of_the_rate_per_second": {"r²SCAN": 3.7, "HSE06": 3.0, "DD-PBE0": 2.6, "HISS": 2.1, "HSE06, relaxed": 3.0}, "range_in_decades": 1.6}, "400 °C": {"prefactor_THz": 150.0, "log10_of_the_rate_per_second": {"r²SCAN": 6.0, "HSE06": 5.4, "DD-PBE0": 5.1, "HISS": 4.7, "HSE06, relaxed": 5.4}, "range_in_decades": 1.2}}, "notes": ["Its rates count the other saddle given too, while the barrier and the prefactor beside them are those of r²SCAN's highest alone. A height over it is from single points at both saddles, as the search left them, with spin tested only at a narrow gap. Relaxed HSE06 takes HSE06's."]}, {"hop": "the vacancy moves", "saddles_on_the_way": 6, "film's_change": {"furthest_move": "O by 2.65 Å", "move_over_0.5_Å": "15 O, 14 Zn and 4 Ga", "bonds_broken": "3 Ga–O and 14 Zn–O", "bonds_made": "2 Ga–O and 12 Zn–O"}, "saddle": {"its_unstable_mode_moves_most": "O", "moving_O's_metals": "Ga at 1.80 Å (4 O), Zn at 1.89 Å (3 O)", "atoms_within_3.5_Å_of_the_moving_O_xyz": "O 0.00 0.00 0.00; Ga 0.68 -1.64 0.25; Zn 0.40 1.82 -0.30; Zn -1.39 0.13 -2.08; O -0.94 -2.18 1.22; O -1.07 1.97 -1.54; Zn -0.81 -0.72 2.70; Zn -2.44 -1.67 -0.08; O 2.21 -1.80 1.30; O -3.00 -0.03 -0.92; O 2.43 -0.15 -2.14; O 0.61 -3.05 -0.97; O 2.11 2.51 -0.81; Zn -2.85 1.98 -0.45"}, "end": {"metals_about_the_emptied_site": "GaZn3"}, "end_over_the_start_eV": {"r²SCAN": 1.23, "HSE06": 1.21, "DD-PBE0": 1.19, "HISS": 1.03, "HSE06, relaxed": 1.21}, "barrier_eV": {"r²SCAN": 1.7, "HSE06": 1.73, "DD-PBE0": 1.74, "HISS": 1.71, "HSE06, relaxed": 1.72}, "barrier's_range_across_methods": {"eV": 0.04, "percent_of_their_mean": 2}, "notes": ["It has no rates, as the start or the saddle has another imaginary mode, or the saddle none."]}]}, {"charge": "0", "start": {"vacant_O_site_in_the_perfect_film": {"its_metals_(and_how_many_O_each_has)": "Ga at 1.77 Å (4 O), Zn at 1.90 Å (4 O), Zn at 1.96 Å (4 O)", "Bader_charge_e": -1.3, "electron's_potential_energy_over_the_mean_at_O_eV": 0.59}, "trapped_electrons": {"of_the_highest_filled_level": "Ga with 3 O has 24% (and gains 0.77 e), Zn with 3 O has 16% (and gains 0.34 e), Zn with 4 O has 5% (and gains 0.10 e)", "closest_of_those_metals": "Ga–Zn at 2.46 Å, against 3.19 in the perfect film"}}, "search": "12 relaxations at neighbouring places, 12 NEBs and 13 saddles", "ionising": "It can give electrons to the conduction band. In r²SCAN the lowest such way found has its top 1.25 eV over the start. That is only an upper bound, and has no rate, since the band lies well over its true edge at this k-point. That way is lower than any hop that was found at this charge, so in r²SCAN it would probably ionise first.", "hops": [{"hop": "the vacancy moves", "saddles_on_the_way": 2, "at_the_highest": "a rearrangement on the way", "film's_change": {"furthest_move": "O by 1.72 Å", "move_over_0.5_Å": "1 O, 1 Ga and 1 Zn", "bonds_broken": "2 Zn–O", "bonds_made": "1 Ga–O and 1 Zn–O"}, "saddle": {"its_unstable_mode_moves_most": "O", "moving_O's_metals": "Ga at 1.79 Å (3 O), Zn at 2.05 Å (4 O), Zn at 2.08 Å (5 O)", "atoms_within_3.5_Å_of_the_moving_O_xyz": "O 0.00 0.00 0.00; Ga -1.57 0.81 0.24; Zn 1.33 1.39 -0.69; Zn 1.65 -1.26 0.10; Zn -1.73 -0.81 -1.66; O 2.45 -0.03 -1.23; O 1.78 2.20 1.08; O 0.42 -3.06 -0.28; O 2.01 -1.11 2.13; O -2.96 0.14 1.32; O -0.57 -0.09 3.28; O 0.62 2.71 -1.87; Zn 0.37 -1.74 2.85; Zn 2.16 0.80 2.47; O -2.45 2.34 -0.32", "imaginary_wavenumber_cm⁻¹": 227}, "end": {"trapped_electrons": {"of_the_highest_filled_level": "Zn with 3 O has 23% (and gains 0.55 e), Ga with 3 O has 19% (and gains 0.65 e)", "closest_of_those_metals": "Zn–Ga at 2.32 Å, against 2.96 in the perfect film"}, "metals_about_the_emptied_site": "GaZn2"}, "end_over_the_start_eV": {"r²SCAN": 0.97, "HSE06": 1.04, "DD-PBE0": 1.04, "HISS": 1.03, "HSE06, relaxed": 1.04}, "barrier_eV": {"r²SCAN": 2.23, "HSE06": 2.61, "HSE06, relaxed": 2.6}, "barrier's_range_across_methods": {"eV": 0.38, "percent_of_their_mean": 15}, "zero-point_change_eV": -0.07, "notes": ["At the saddle, in DD-PBE0 and HISS, the electrons lie in the conduction band, so there is no value.", "At the saddle, in r²SCAN, HSE06 and relaxed HSE06, the highest filled level lies over the conduction edge or within 0.3 eV of it, so in a larger cell the band may take its electrons.", "At the saddle, in DD-PBE0 and HISS, two electrons are unpaired, though the structure was found without spin.", "At the saddle, the program warns of gap_may_close in DD-PBE0 and HISS."]}]}], "note_on_the_runs": "A run of rough relaxations has up to four, with the time of all and the steps of the longest.", "run_times": ["rough r²SCAN relaxations of a search, in our DFT code, 9 runs (155 atoms): 333 to 1,294 s each on 4 vCPUs (AMD EPYC, Intel Xeon).", "rough r²SCAN bands, with their saddles and descents, in our DFT code, 65 runs (155 atoms): 201 to 2,551 s each on 4 vCPUs (AMD EPYC, Intel Xeon).", "a rough r²SCAN saddle and its descents, in our DFT code (155 atoms): 336 s on 4 vCPUs (AMD EPYC).", "r²SCAN saddle search and single point, in our DFT code, 4 runs (155 atoms): 231 to 406 s each on 8 vCPUs (AMD EPYC, AMD EPYC 9755).", "single points in HSE06, DD-PBE0, HISS, with the search for lower states, in our DFT code, 8 runs (155 atoms): 35 to 253 s each on one H100.", "HSE06 saddle search and single point, in our DFT code, 4 runs (155 atoms): 24 to 34 s each on one H100.", "r²SCAN relaxation and single point, in our DFT code, 5 runs (155 atoms): 165 to 703 s each on 8 vCPUs (AMD EPYC, AMD EPYC 9755, Intel Xeon).", "HSE06 relaxation and single point, in our DFT code, 4 runs (155 atoms): 19 to 29 s each on one H100.", "the whole cell's rough r²SCAN force constants, by finite differences, in our DFT code (155 atoms): 3,817 s on 16 vCPUs (AMD EPYC).", "the whole cell's rough r²SCAN force constants, by finite differences, in our DFT code, 2 runs (155 atoms): 135 to 154 s each on one H100.", "the whole cell's rough r²SCAN force constants, by finite differences, in our DFT code, 4 runs (155 atoms): 9,251 to 15,690 s each on 4 vCPUs (AMD EPYC, Intel Xeon).", "single points in r²SCAN, HSE06, DD-PBE0, HISS, with the search for lower states, in our DFT code, 2 runs (155 atoms): 37 to 45 s each on one H100."]}